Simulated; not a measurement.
{"formula": "YZn3Sb3", "space_group": "P6_3/mmc", "property": "effective masses", "method": {"name": "r²SCAN+rVV10 without spin–orbit coupling or phonons, as the bare bands' conductivity masses, averaged over each edge's carriers at 300 K", "program": "The DFT code and BoltzTraP2 26.3.1", "known_error": "Our tests don't cover masses that fail their checks, or that are from a gap under 0.1 eV."}, "notes": ["Carrier masses, by BoltzTraP2 on the DFT code's bands in r²SCAN+rVV10 without spin–orbit coupling, whose gap is 0.06 eV. They are averaged over the carriers in all of a band edge's valleys at 300 K, with one relaxation time. The figures in these notes are only a guide, and aren't given as values."], "caution": "Some of these results are doubtful; see the notes after them.", "structure": {"cell": {"a": 4.398, "c": 21.589}, "sites": [["Y", "2a", 0, 0, 0], ["Zn", "2c", "1/3", "2/3", 0.25], ["Zn", "4f", "1/3", "2/3", 0.6262], ["Sb", "2d", "1/3", "2/3", 0.75], ["Sb", "4f", "1/3", "2/3", 0.0848]], "relaxed_in": "r²SCAN+rVV10", "starting_structure": "a guess, made by putting other elements into another crystal's structure, and relaxing or resizing it with learned potentials"}, "values": {"electron_mass_mₑ": null, "hole_mass_mₑ": null}, "ground_state": {"method": "r²SCAN+rVV10", "program": "dft", "energy_above_hull_meV_per_atom": 45, "magnetic_order": "none"}, "notes_on_the_results": {"notes": ["Electrons, whose edge lies at M: 0.25 mₑ in the ab plane and 5.70 along c, with a harmonic mean of 0.37. Their density-of-states mass, with all bands and valleys, is 1.95 mₑ. At the edge's own wavevector, the next band lies 0.06 eV higher. Among the states within 0.1 eV of the edge, that vertical distance falls to zero.", "Holes, whose edge lies at Γ: 0.26 mₑ in the ab plane and 0.28 along c, with a harmonic mean of 0.27. Their density-of-states mass, with all bands and valleys, is 0.50 mₑ. Two bands meet at the edge, to within 5 meV.", "With a gap under 0.1 eV the masses are unsure, since a slight error in the levels could close it, or change a light mass greatly.", "The remaining notes are on the crystal's structure and ground state.", "In r²SCAN+rVV10, a gap as narrow as this crystal's is often half the real one, or less.", "Spin–orbit coupling takes the ground state's density of states at the Fermi level from 0.00 to 0.06 per eV per atom."]}, "run_times": {"this_property": ["r²SCAN+rVV10 single point with band energies, 6 runs (14 atoms, 162 k-points): from 16 s (bands at 28 k-points) to 48 s (bands at 320 k-points) on 16 vCPUs (Intel Xeon), summing to 2.8 min.", "BoltzTraP2, band interpolation and Boltzmann transport (14 atoms, 8 bands, 584 irreducible k-points): 21 s on 4 vCPUs (AMD EPYC).", "Together these used 46 vCPU-minutes."]}}